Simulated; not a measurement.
{"formula": "Sn3O4", "space_group": "P4_2/mbc", "property": "orbital make-up of the electronic states", "method": {"name": "r²SCAN, with Löwdin's projections of the states", "program": "our DFT code", "known_error": "In our tests on 61 crystals, our DFT code and VASP agreed within 0.05 eV on a centre and 1 point on a share nine times in ten, but another choice of orbitals often changes a share by 10 to 60% of itself, and typically moves a centre by 0.1 eV, or by 0.3 for an early metal's d and 0.7 for a metal's p."}, "notes": ["Our DFT code projects the states on free atoms' orbitals, made orthogonal by Löwdin's method, and our own script averages over energy, so counts and shares are approximate.", "A shell's centre is the mean energy of the middle 80% of its filled states, over all its element's atoms, and its marks are the means around their 10% and 90% points. Its count includes its share of the bonds, so a formally empty shell has one too.", "What a shell has below the lowest energy that is counted, as in the 2s bands of N, O and F, is left out, so its count can be short.", "Energies are from the valence-band top, and states are counted down to −12 eV, or −17 for Sn 5s. A shell may have gaps between its marks, so its centre is a mean and needn't be a level. Weight in a distant band can pull a mark far out, and the centre too.", "The shares of the highest filled and the lowest empty state are means over any states that are degenerate with them. Those within 0.3 eV can differ, since a flatter band nearby can outweigh that state.", "The rest of the states lies in shells that aren't named, such as most elements' outer s, or in no orbital, as between the atoms.", "These states are calculated without spin–orbit coupling, which would split Sn 5p.", "The remaining notes are on the crystal's structure and ground state.", "The gap in r²SCAN is typically 20 to 30% too narrow, by our tests."], "values": {"filled_shells": {"Sn 5s": {"electrons_per_atom": 1.3, "centre_eV": -5.05, "lower_mark_eV": -8.3, "upper_mark_eV": -0.5}, "Sn 5p": {"electrons_per_atom": 1.1, "centre_eV": -3.98, "lower_mark_eV": -6.4, "upper_mark_eV": -1.0}, "O 2p": {"electrons_per_atom": 5.0, "centre_eV": -4.11, "lower_mark_eV": -7.3, "upper_mark_eV": -2.2}}, "shares_within_0.3_eV_of_the_valence_band_top_percent": {"Sn 5s": 42, "O 2p": 36, "Sn 5p": 19, "the rest": 2}, "shares_within_0.3_eV_of_the_conduction_band_bottom_percent": {"Sn 5p": 39, "Sn 5s": 30, "O 2p": 14, "the rest": 17}, "shares_of_the_highest_filled_state_percent": {"Sn 5s": 42, "O 2p": 37, "Sn 5p": 19, "the rest": 2}, "shares_of_the_lowest_empty_state_percent": {"Sn 5p": 40, "Sn 5s": 30, "O 2p": 11, "the rest": 18}}, "structure": {"cell": {"a": 8.679, "c": 6.221}, "sites": [["Sn", "4d", 0, 0.5, 0.25], ["Sn", "8h", 0.1482, 0.1657, 0], ["O", "8g", 0.3314, 0.8314, 0.25], ["O", "8h", 0.1002, 0.6245, 0]], "relaxed_in": "r²SCAN", "starting_structure": "a guess, made by putting other elements into another crystal's structure, and relaxing or resizing it with learned potentials"}, "ground_state": {"method": "r²SCAN", "program": "our DFT code", "energy_above_hull_meV_per_atom": 38, "magnetic_order": "none"}, "notes_on_the_results": {"notes": ["The remaining notes are on the crystal's structure and ground state.", "The crystal's relaxation began in space group Pbam with 28 atoms in the primitive cell, and ended within 0.03 Å of the higher symmetry of space group P4_2/mbc."]}, "run_times": {"this_property": ["Our DFT code, r²SCAN single point with density of states (28 atoms, 36 k-points, 441-point k-mesh for the density of states): 55 s on 16 vCPUs (AMD EPYC)."]}}